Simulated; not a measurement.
{"property": "nucleation of a metal on a surface: a small cluster, flat against heaped", "metal": "Mn", "atoms": 4, "substrate": "Rh(111)", "series": ["Mn clusters on Rh(111), by the number of atoms", "Clusters of 4 atoms on Rh(111), by the metal", "Clusters of 4 Mn atoms, by the substrate"], "slab": "The slab was cut from the bulk crystal, and its lowest 32 atoms are held. Its cell has 64 atoms.", "method": "Plane-wave PAW DFT, with a dipole correction, a 3×3 k-mesh and 0.15 eV of Gaussian smearing, from which the energies are extrapolated to none. PBEsol (cutoff 420 eV) chose the structures. r²SCAN+rVV10 (510 eV) and RPBE (420 eV) relaxed those again wherever they give a value, with no wider search. Each of these has its own lattice constant. In the DFT code each final energy had a search for lower electronic states with collinear spins, which doesn't try every magnetic order. There is no spin–orbit, zero-point or thermal term, and no vibrations were calculated. The free atom is in each method's lowest state, which needn't be the real atom's.", "search": "The learned potentials PET-MAD-S v1.6.0 and PET-OMat-S v1.0.0 (with D3) relaxed 200 random, grown and altered starts, and any that split or came within 4.3 Å of its periodic image was dropped. PBEsol at 420 eV on a 2×2 k-mesh shifted off Γ began to relax 15 of their low structures, and went on with 8, of which 3 had the full settings. A potential also chose some of the relaxations' steps, but every structure here ends on DFT's own forces (at most 0.06 eV/Å, or 0.08 in the other relaxed methods).", "definitions": "A cluster is heaped if an atom sits on top of others, or stands over 1.2 Å above one and clearly further from the slab, so an upright one counts. Any other is called flat, and can be tilted, puckered or even three-dimensional. Either may be a saddle. One under which a bond of the slab has parted counts apart, as reacted. Reactions, alloying and defects weren't searched for. But for their difference, the energies are of the lower of flat and heaped, and a positive binding is a gain.", "known_errors": "This method missed our own marks against measurements. In r²SCAN+rVV10, dimers' binding on metals had a median error of 47% (0.09 eV; always guessing the measured median gives 34%), too strong in 6 of 14, with the right sign in 10 of 11 changes over 0.1 eV. Lone atoms' binding, nearly all on metals, had a median error of 26% (0.53 eV; always guessing the measured median gives 15%), too strong in 21 of 26, with the right sign in 48 of 62 changes over 0.1 eV. Whether the flat cluster of six is the lower gave the observed wetting in 50 of 59 pairs, and wrongly said 'wets' in 9 and 'does not wet' in 0, while guessing that metals alone are wetted gets 50. No nitride, silica or passivated face was among these. A search of twice the effort from another seed, on 25 random pairs of this sort, ended over 0.1 eV lower for 8 of 129 structures and as much higher for 1 (by at most 1.2 eV, or 11% of that one's binding against free atoms). It found 6 forms that the first hadn't, and missed 3. With a denser mesh (and a metal one layer thicker) or a wider sheet, the binding per atom of 12 clusters of four against free atoms moved by at most 0.09 eV (2%). Heaped less flat moved by at most 0.11 eV (10% of its mean size), but for one case whose new search missed the lowest heap, by 2.0 eV.", "doubts": ["Some of these results are doubtful; see the notes after them."], "energies_eV": {"heaped less flat, for the whole cluster (positive if flat is lower)": {"PBEsol": 1.89, "r²SCAN+rVV10": 2.01, "RPBE": 1.67}, "binding per atom, against lone adatoms": {"PBEsol": 0.2, "r²SCAN+rVV10": 0.1, "RPBE": 0.16}, "binding of the last atom, against a lone adatom": {"PBEsol": 0.3, "r²SCAN+rVV10": 0.09, "RPBE": 0.21}, "binding per atom, against free atoms": {"PBEsol": 4.19, "r²SCAN+rVV10": 3.82, "RPBE": 3.21}, "binding against two clusters, of 2 and 2 atoms": {"PBEsol": 0.55, "r²SCAN+rVV10": 0.38, "RPBE": 0.39}}, "agreement_on_the_sign": {"heaped less flat, for the whole cluster (positive if flat is lower)": "all 3 methods agree", "binding per atom, against lone adatoms": "all 3 methods agree"}, "structures_in_PBEsol": {"surface_cell_ang": [[10.69, 0.0], [5.35, 9.26]], "flat": {"shape": "planar", "raised_atoms": 0, "distances_between_neighbours_ang": [2.68, 2.68, 2.69, 2.69, 2.79], "each_atom's_nearest_in_the_slab_ang": ["Rh 2.47, Rh 2.50, Rh 2.50", "Rh 2.44, Rh 2.44, Rh 2.51", "Rh 2.47, Rh 2.50, Rh 2.50", "Rh 2.47, Rh 2.47, Rh 2.47"], "heights_over_the_clean_slab's_highest_atom_but_H_ang": [1.98, 1.94, 1.98, 1.94], "largest_move_of_a_slab_atom_but_H_ang": 0.08, "bader_charge_e": 1.75, "atoms'_Hirshfeld_moments_muB": [3.8, -3.8, 3.8, -3.8], "moment_of_the_cell_muB": 0.2, "work_function_eV": 4.12, "binding_within_the_cluster_lifted_off_and_frozen_eV": 4.57, "binding_of_that_frozen_cluster_to_the_slab_eV": 12.18, "distance_to_its_periodic_image_ang": 7.1, "atoms_from_its_middle_ang": ["Mn -0.70 1.21 0.02", "Mn 1.98 1.14 -0.02", "Mn 0.70 -1.21 0.02", "Mn -1.99 -1.15 -0.02"], "nearest_slab_atoms_ang": ["Rh 0.69 2.01 -1.91", "Rh 2.09 -0.41 -1.91", "Rh -2.03 1.99 -1.91", "Rh -0.64 -0.37 -1.93", "Rh 0.71 -2.75 -1.91", "Rh -3.36 -0.35 -1.91", "Rh -1.98 -2.74 -1.91", "Rh 3.41 1.97 -1.91"]}, "heaped": {"shape": "three-dimensional", "raised_atoms": 1, "distances_between_neighbours_ang": [2.37, 2.37, 2.37, 2.91, 2.92, 2.92], "each_atom's_nearest_in_the_slab_ang": ["Rh 2.42, Rh 2.42, Rh 2.51", "Rh 2.42, Rh 2.42, Rh 2.51", "Rh 3.54", "Rh 2.42, Rh 2.42, Rh 2.51"], "heights_over_the_clean_slab's_highest_atom_but_H_ang": [1.9, 1.9, 3.57, 1.9], "largest_move_of_a_slab_atom_but_H_ang": 0.08, "bader_charge_e": 1.43, "atoms'_Hirshfeld_moments_muB": [3.6, 3.6, -3.4, 3.6], "moment_of_the_cell_muB": 8.0, "work_function_eV": 3.97, "binding_within_the_cluster_lifted_off_and_frozen_eV": 4.95, "binding_of_that_frozen_cluster_to_the_slab_eV": 9.91, "distance_to_its_periodic_image_ang": 7.8, "atoms_from_its_middle_ang": ["Mn 0.00 1.68 -0.42", "Mn 1.46 -0.84 -0.42", "Mn 0.00 0.00 1.25", "Mn -1.46 -0.84 -0.42"], "nearest_slab_atoms_ang": ["Rh 1.35 -2.38 -2.28", "Rh -1.35 -2.38 -2.28", "Rh -2.73 0.03 -2.28", "Rh -1.39 2.36 -2.28", "Rh 2.74 0.03 -2.28", "Rh 1.39 2.36 -2.28", "Rh 0.00 0.00 -2.28"]}}, "lone_adatom": {"binding_against_the_free_atom_eV": {"PBEsol": 3.98, "r²SCAN+rVV10": 3.72, "RPBE": 3.06}, "in_PBEsol": {"each_atom's_nearest_in_the_slab_ang": ["Rh 2.44, Rh 2.44, Rh 2.45"], "heights_over_the_clean_slab's_highest_atom_but_H_ang": [1.87], "largest_move_of_a_slab_atom_but_H_ang": 0.06, "bader_charge_e": 0.63, "atoms'_Hirshfeld_moments_muB": [4.2], "moment_of_the_cell_muB": 4.0, "work_function_eV": 4.63}}, "free_atom's_unpaired_electrons": {"PBEsol": 5.0, "r²SCAN+rVV10": 5.0, "RPBE": 5.0}, "clean_slab_in_PBEsol": {"work_function_eV": 5.29}, "other_runs": "Those of the lone adatom, the clean slab and the other references are in this pair's record of two atoms, and each smaller cluster's in its own.", "notes_on_the_results": {"doubts": ["The clean slab is magnetic in r²SCAN+rVV10, which may be an artefact, and the energies there include whatever of that magnetism the metal quenches."]}, "run_times": ["search for a cluster's structures on the learned potential PET-MAD-S v1.6.0 (68 atoms): 881 s on 8 vCPUs (AMD EPYC).", "search for a cluster's structures on the learned potential PET-OMat-S v1.0.0 (68 atoms): 270 s on 8 vCPUs (AMD EPYC).", "PBEsol points of a first look at a cluster (first steps chosen on PET-MAD-S v1.6.0, corrected to them), in the DFT code, 5 runs (68 atoms): 25 to 33 s each on one H100.", "PBEsol points of a first look at a cluster (first steps chosen on PET-OMat-S v1.0.0, corrected to them), in the DFT code, 10 runs (68 atoms): 17 to 31 s each on one H100.", "PBEsol points that relax a cluster (first steps chosen on PET-MAD-S v1.6.0, corrected to them), in the DFT code, 3 runs (68 atoms): 32 to 35 s each on one H100.", "PBEsol points that relax a cluster (first steps chosen on PET-OMat-S v1.0.0, corrected to them), in the DFT code, 3 runs (68 atoms): 26 to 31 s each on one H100.", "PBEsol points that relax a cluster, with the search for lower states (first steps chosen on PET-OMat-S v1.0.0, corrected to them), in the DFT code, 3 runs (68 atoms): 38 to 60 s each on one H100.", "r²SCAN+rVV10 points that relax a cluster, with the search for lower states (first steps chosen on PET-OMat-S v1.0.0, corrected to them), in the DFT code, 2 runs (68 atoms): 60 to 62 s each on one H100.", "RPBE points that relax a cluster, with the search for lower states (first steps chosen on PET-OMat-S v1.0.0, corrected to them), in the DFT code, 2 runs (68 atoms): 42 to 44 s each on one H100.", "PBEsol single points of a cluster lifted off its slab, with the search for lower states, in the DFT code, 2 runs (4 atoms): 10 to 12 s each on one H100."]}